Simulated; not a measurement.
{"series": "Wet etching by H₂O₂ with HF, as an oxidant, with 3 further water molecules: Si–SiH₃, with H or SiH₃ on the centre", "what_changes": "the number of SiH₃ groups on the centre", "about": "These values are gathered from the members' own records, and the series may have further members that aren't given here. A pair of members is compared in the methods that have both. The methods disagree on it if two put it in opposite orders, each by more than any stated margin, and it's otherwise too close to tell if one is within that margin. Signs are counted likewise. A percentage is null where the mean size is within the margin. Agreement between methods doesn't show that they're right.", "quantities": [{"quantity": "the free-energy barrier at 25 °C, in kJ/mol, as the largest rise from the separate reactants, their complex or an intermediate", "methods_and_checks": ["Each cluster is a free molecule, whose name gives the bond that breaks after a dash, or as atoms 1 and 2 of its SMILES, and one step's rate isn't a film's etch rate. The functionals' values are def2-TZVPD single points by PySCF 2.15.1, in SMD water unless another continuum is named, on B3LYP-D4's structures, which a learned potential proposed, and with B3LYP-D4's vibrations. Any CCSD(T) is Psi4 1.11's DLPNO, with MP2's correction to the basis limit and ωB97M-V's solvation. The separate reactants are the cluster alone, and the etchant with its waters, each at 1 mol/L but for water, which is pure. Every method's barrier is along the path whose top is the lowest found by ωB97M-V, though it may start from a minimum beside that path, and every method's highest free energy is on that same path, which needn't be the lowest by the other methods. These calculations missed their check against measurements. ωB97M-V's barriers are 13 kJ/mol (17%) off on average for molecules in water, and order 49 of 53 clearly different pairs rightly, but its differences are about as far off as the measured ones are large. Against films' etch rates it's 27 kJ/mol (30%) off for Si, Ge and their compounds, and 44 (54%) too low for metals' oxides. It orders only 24 of 35 clear pairs of films rightly, and wrongly makes nitride faster than silica in dilute HF, and Ge slower than Si in H₂O₂.", "In our oxidations by peroxides, ωB97M-V is on average 14 kJ/mol (about 12% of the barrier) above CCSD(T) at 100 highest saddles whose O–O is over 1.7 Å, by up to 49, but on average level with it at 292 shorter ones. So a barrier with a long O–O is probably too high, and its choice between two mechanisms with unlike O–O lengths is unreliable.", "The products' complex is the lowest oxidised form that was found, which may lie further steps beyond the last saddle.", "The etchant's parts start together, and the cost of bringing them together from a dilute bath is left out."], "members": [{"member": "SiH₃–SiH₃", "note": "Oxidation in one step. Its zero leaves out the coming together of HF and H₂O₂ from a dilute bath, whose free energy is +10 kJ/mol by ωB97M-V at 1 mol/L, from three waters round each.", "ωB97M-V": 133.3, "PBE0-D3(BJ)": 117.1, "r²SCAN-D4": 85.9, "LC-ωPBE-D3(BJ)": 151.6, "CCSD(T)": 133.7, "ωB97M-V in C-PCM": 142.8}, {"member": "SiH₂(SiH₃)–SiH₃", "note": "Oxidation in one step. Its zero leaves out the coming together of HF and H₂O₂ from a dilute bath, whose free energy is +10 kJ/mol by ωB97M-V at 1 mol/L, from three waters round each.", "ωB97M-V": 129.9, "PBE0-D3(BJ)": 114.5, "r²SCAN-D4": 80.7, "LC-ωPBE-D3(BJ)": 151.1, "CCSD(T)": 125.6, "ωB97M-V in C-PCM": 136.3}, {"member": "SiH(SiH₃)₂–SiH₃", "note": "Oxidation in several steps. Its zero leaves out the coming together of HF and H₂O₂ from a dilute bath, whose free energy is +10 kJ/mol by ωB97M-V at 1 mol/L, from three waters round each.", "ωB97M-V": 124.2, "PBE0-D3(BJ)": 112.4, "LC-ωPBE-D3(BJ)": 141.6, "ωB97M-V in C-PCM": 135.1}, {"member": "Si(SiH₃)₃–SiH₃", "note": "Oxidation in several steps. Its zero leaves out the coming together of HF and H₂O₂ from a dilute bath, whose free energy is +10 kJ/mol by ωB97M-V at 1 mol/L, from three waters round each.", "ωB97M-V": 117.3, "PBE0-D3(BJ)": 115.2, "LC-ωPBE-D3(BJ)": 149.3, "ωB97M-V in C-PCM": 132.8}]}, {"quantity": "the path's highest free energy above the separate reactants at 25 °C, in kJ/mol", "methods_and_checks": ["Each cluster is a free molecule, whose name gives the bond that breaks after a dash, or as atoms 1 and 2 of its SMILES, and one step's rate isn't a film's etch rate. The functionals' values are def2-TZVPD single points by PySCF 2.15.1, in SMD water unless another continuum is named, on B3LYP-D4's structures, which a learned potential proposed, and with B3LYP-D4's vibrations. Any CCSD(T) is Psi4 1.11's DLPNO, with MP2's correction to the basis limit and ωB97M-V's solvation. The separate reactants are the cluster alone, and the etchant with its waters, each at 1 mol/L but for water, which is pure. Every method's barrier is along the path whose top is the lowest found by ωB97M-V, though it may start from a minimum beside that path, and every method's highest free energy is on that same path, which needn't be the lowest by the other methods. These calculations missed their check against measurements. ωB97M-V's barriers are 13 kJ/mol (17%) off on average for molecules in water, and order 49 of 53 clearly different pairs rightly, but its differences are about as far off as the measured ones are large. Against films' etch rates it's 27 kJ/mol (30%) off for Si, Ge and their compounds, and 44 (54%) too low for metals' oxides. It orders only 24 of 35 clear pairs of films rightly, and wrongly makes nitride faster than silica in dilute HF, and Ge slower than Si in H₂O₂.", "In our oxidations by peroxides, ωB97M-V is on average 14 kJ/mol (about 12% of the barrier) above CCSD(T) at 100 highest saddles whose O–O is over 1.7 Å, by up to 49, but on average level with it at 292 shorter ones. So a barrier with a long O–O is probably too high, and its choice between two mechanisms with unlike O–O lengths is unreliable.", "The products' complex is the lowest oxidised form that was found, which may lie further steps beyond the last saddle.", "The etchant's parts start together, and the cost of bringing them together from a dilute bath is left out."], "members": [{"member": "SiH₃–SiH₃", "ωB97M-V": 133.3, "PBE0-D3(BJ)": 117.1, "r²SCAN-D4": 85.9, "LC-ωPBE-D3(BJ)": 151.6, "CCSD(T)": 133.7, "ωB97M-V in C-PCM": 142.8}, {"member": "SiH₂(SiH₃)–SiH₃", "ωB97M-V": 129.9, "PBE0-D3(BJ)": 114.5, "r²SCAN-D4": 80.7, "LC-ωPBE-D3(BJ)": 151.1, "CCSD(T)": 125.6, "ωB97M-V in C-PCM": 136.3}, {"member": "SiH(SiH₃)₂–SiH₃", "ωB97M-V": 124.2, "PBE0-D3(BJ)": 112.4, "LC-ωPBE-D3(BJ)": 141.6, "ωB97M-V in C-PCM": 135.1}, {"member": "Si(SiH₃)₃–SiH₃", "ωB97M-V": 117.3, "PBE0-D3(BJ)": 115.2, "LC-ωPBE-D3(BJ)": 149.3, "ωB97M-V in C-PCM": 132.8}]}]}